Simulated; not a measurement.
{"series": "Ordered monolayers: R–PO(OH)₂ → RPO₃H* + ½ H₂; bare Mo(110); 4.09 molecules per nm²", "what_changes": "the tail", "about": "These values are gathered from the members' own records, and the series may have further members that aren't given here. A pair of members is compared in the methods that have both. The methods disagree on it if two put it in opposite orders, each by more than any stated margin, and it's otherwise too close to tell if one is within that margin. Signs are counted likewise. A percentage is null where the mean size is within the margin. Agreement between methods doesn't show that they're right.", "quantities": [{"quantity": "the energy of the equation, per molecule, in eV", "methods_and_checks": ["Plane-wave PAW DFT in VASP 6.6.1, at 0 K with no vibrations. rev-vdW-DF2 relaxed the structures, and r²SCAN+rVV10, optB88-vdW and BEEF-vdW are single points on those. These calculations missed our marks against measured monolayers, as their changes of work function are off by 69 to 87%, mostly too negative, and their energies are unchecked. A second, harder search of 55 random layers found a packing over 0.1 eV lower for 3 of them, by up to 0.3 eV (16%). It moved their changes of work function, which depend strongly on the packing, by about 0.14 eV (12%) on average, and by up to 1.6 eV."], "members": [{"member": "R = ethyl", "rev-vdW-DF2": -2.83, "r²SCAN+rVV10": -3.06, "optB88-vdW": -2.99, "BEEF-vdW": -2.27}, {"member": "R = butyl", "rev-vdW-DF2": -2.98, "r²SCAN+rVV10": -3.2, "optB88-vdW": -3.2, "BEEF-vdW": -2.44}, {"member": "R = pentafluorophenyl", "rev-vdW-DF2": -3.21, "r²SCAN+rVV10": -3.49, "optB88-vdW": -3.53, "BEEF-vdW": -2.73}, {"member": "R = phenyl", "note": "A ring has leant over, and binds the metal through its own carbons, so its values are unlike an upright layer's, which in BEEF-vdW is often the lower. A proton has passed between the cell's heads, which hold 0 and 2 acidic H, so the equation gives only their average form.", "rev-vdW-DF2": -3.21, "r²SCAN+rVV10": -3.48, "optB88-vdW": -3.27, "BEEF-vdW": -2.26}, {"member": "R = benzyl", "rev-vdW-DF2": -3.19, "r²SCAN+rVV10": -3.42, "optB88-vdW": -3.46, "BEEF-vdW": -2.53}, {"member": "R = octyl", "rev-vdW-DF2": -3.33, "r²SCAN+rVV10": -3.57, "optB88-vdW": -3.69, "BEEF-vdW": -2.72}, {"member": "R = 11-aminoundecyl", "rev-vdW-DF2": -3.68, "r²SCAN+rVV10": -3.89, "optB88-vdW": -4.18, "BEEF-vdW": -3.08}, {"member": "R = 11-hydroxyundecyl", "rev-vdW-DF2": -3.65, "r²SCAN+rVV10": -3.89, "optB88-vdW": -4.17, "BEEF-vdW": -2.92}, {"member": "R = undec-10-enyl", "rev-vdW-DF2": -3.55, "r²SCAN+rVV10": -3.78, "optB88-vdW": -4.0, "BEEF-vdW": -2.92}, {"member": "R = undecyl", "rev-vdW-DF2": -3.57, "r²SCAN+rVV10": -3.81, "optB88-vdW": -4.03, "BEEF-vdW": -2.91}, {"member": "R = 12,12,12-trifluorododecyl", "rev-vdW-DF2": -3.68, "r²SCAN+rVV10": -3.96, "optB88-vdW": -4.23, "BEEF-vdW": -2.96}, {"member": "R = biphenyl-4-yl", "rev-vdW-DF2": -3.36, "r²SCAN+rVV10": -3.6, "optB88-vdW": -3.7, "BEEF-vdW": -2.77}, {"member": "R = dodecyl", "rev-vdW-DF2": -3.65, "r²SCAN+rVV10": -3.87, "optB88-vdW": -4.14, "BEEF-vdW": -3.0}, {"member": "R = octadecyl", "rev-vdW-DF2": -4.18, "r²SCAN+rVV10": -4.44, "optB88-vdW": -4.93, "BEEF-vdW": -3.27}], "agreement": {"margin": 0.1, "all methods": {"on_each_member's_sign": {"agree": 14, "disagree": 0}, "on_each_pair's_order": {"agree": 67, "disagree": 1, "too_close_to_tell": 23}}, "r²SCAN+rVV10 against rev-vdW-DF2": {"on_each_member's_sign": {"agree": 14, "disagree": 0}, "on_each_pair's_order": {"agree": 73, "disagree": 0, "too_close_to_tell": 18}, "mean_difference": -0.242, "mean_absolute_difference_as_percent_of_the_mean_size": 7.1, "mean_absolute_difference_in_changes_between_members_as_percent_of_their_mean_size": 6.4}, "optB88-vdW against rev-vdW-DF2": {"on_each_member's_sign": {"agree": 14, "disagree": 0}, "on_each_pair's_order": {"agree": 75, "disagree": 0, "too_close_to_tell": 16}, "mean_difference": -0.389, "mean_absolute_difference_as_percent_of_the_mean_size": 11.3, "mean_absolute_difference_in_changes_between_members_as_percent_of_their_mean_size": 52.6}, "BEEF-vdW against rev-vdW-DF2": {"on_each_member's_sign": {"agree": 14, "disagree": 0}, "on_each_pair's_order": {"agree": 69, "disagree": 1, "too_close_to_tell": 21}, "mean_difference": 0.664, "mean_absolute_difference_as_percent_of_the_mean_size": 19.3, "mean_absolute_difference_in_changes_between_members_as_percent_of_their_mean_size": 36.5}}}, {"quantity": "the change of work function, in eV", "methods_and_checks": ["Plane-wave PAW DFT in VASP 6.6.1, at 0 K with no vibrations. rev-vdW-DF2 relaxed the structures, and r²SCAN+rVV10, optB88-vdW and BEEF-vdW are single points on those. These calculations missed our marks against measured monolayers, as their changes of work function are off by 69 to 87%, mostly too negative, and their energies are unchecked. A second, harder search of 55 random layers found a packing over 0.1 eV lower for 3 of them, by up to 0.3 eV (16%). It moved their changes of work function, which depend strongly on the packing, by about 0.14 eV (12%) on average, and by up to 1.6 eV."], "members": [{"member": "R = ethyl", "rev-vdW-DF2": -2.6, "r²SCAN+rVV10": -2.69, "optB88-vdW": -2.57, "BEEF-vdW": -2.42}, {"member": "R = butyl", "rev-vdW-DF2": -2.62, "r²SCAN+rVV10": -2.7, "optB88-vdW": -2.58, "BEEF-vdW": -2.44}, {"member": "R = pentafluorophenyl", "rev-vdW-DF2": -0.79, "r²SCAN+rVV10": -0.93, "optB88-vdW": -0.73, "BEEF-vdW": -0.59}, {"member": "R = phenyl", "note": "A ring has leant over, and binds the metal through its own carbons, so its values are unlike an upright layer's, which in BEEF-vdW is often the lower. A proton has passed between the cell's heads, which hold 0 and 2 acidic H, so the equation gives only their average form.", "rev-vdW-DF2": -0.41, "r²SCAN+rVV10": -0.44, "optB88-vdW": -0.36, "BEEF-vdW": -0.25}, {"member": "R = benzyl", "rev-vdW-DF2": -1.8, "r²SCAN+rVV10": -1.87, "optB88-vdW": -1.77, "BEEF-vdW": -1.66}, {"member": "R = octyl", "rev-vdW-DF2": -2.41, "r²SCAN+rVV10": -2.5, "optB88-vdW": -2.39, "BEEF-vdW": -2.27}, {"member": "R = 11-aminoundecyl", "rev-vdW-DF2": -2.91, "r²SCAN+rVV10": -3.02, "optB88-vdW": -2.88, "BEEF-vdW": -2.75}, {"member": "R = 11-hydroxyundecyl", "rev-vdW-DF2": -1.91, "r²SCAN+rVV10": -2.01, "optB88-vdW": -1.88, "BEEF-vdW": -1.78}, {"member": "R = undec-10-enyl", "rev-vdW-DF2": -2.29, "r²SCAN+rVV10": -2.36, "optB88-vdW": -2.26, "BEEF-vdW": -2.12}, {"member": "R = undecyl", "rev-vdW-DF2": -2.36, "r²SCAN+rVV10": -2.45, "optB88-vdW": -2.34, "BEEF-vdW": -2.21}, {"member": "R = 12,12,12-trifluorododecyl", "rev-vdW-DF2": -0.5, "r²SCAN+rVV10": -0.57, "optB88-vdW": -0.47, "BEEF-vdW": -0.36}, {"member": "R = biphenyl-4-yl", "rev-vdW-DF2": -2.45, "r²SCAN+rVV10": -2.6, "optB88-vdW": -2.4, "BEEF-vdW": -2.28}, {"member": "R = dodecyl", "rev-vdW-DF2": -2.53, "r²SCAN+rVV10": -2.61, "optB88-vdW": -2.51, "BEEF-vdW": -2.37}, {"member": "R = octadecyl", "rev-vdW-DF2": -1.99, "r²SCAN+rVV10": -2.09, "optB88-vdW": -1.97, "BEEF-vdW": -1.87}], "agreement": {"margin": 0.3, "all methods": {"on_each_member's_sign": {"agree": 13, "disagree": 0, "too_close_to_tell": 1}, "on_each_pair's_order": {"agree": 64, "disagree": 0, "too_close_to_tell": 27}}, "r²SCAN+rVV10 against rev-vdW-DF2": {"on_each_member's_sign": {"agree": 14, "disagree": 0}, "on_each_pair's_order": {"agree": 65, "disagree": 0, "too_close_to_tell": 26}, "mean_difference": -0.0907, "mean_absolute_difference_as_percent_of_the_mean_size": 4.6, "mean_absolute_difference_in_changes_between_members_as_percent_of_their_mean_size": 3.7}, "optB88-vdW against rev-vdW-DF2": {"on_each_member's_sign": {"agree": 14, "disagree": 0}, "on_each_pair's_order": {"agree": 65, "disagree": 0, "too_close_to_tell": 26}, "mean_difference": 0.0329, "mean_absolute_difference_as_percent_of_the_mean_size": 1.7, "mean_absolute_difference_in_changes_between_members_as_percent_of_their_mean_size": 1.6}, "BEEF-vdW against rev-vdW-DF2": {"on_each_member's_sign": {"agree": 13, "disagree": 0, "too_close_to_tell": 1}, "on_each_pair's_order": {"agree": 64, "disagree": 0, "too_close_to_tell": 27}, "mean_difference": 0.157, "mean_absolute_difference_as_percent_of_the_mean_size": 8.0, "mean_absolute_difference_in_changes_between_members_as_percent_of_their_mean_size": 2.9}}}]}